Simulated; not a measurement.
{"property": "nucleation of a metal on a surface: a small cluster, flat against heaped", "metal": "Ti", "atoms": 2, "substrate": "Mo(110)", "series": ["Ti clusters on Mo(110), by the number of atoms", "Clusters of 2 atoms on Mo(110), by the metal", "Clusters of 2 Ti atoms, by the substrate"], "slab": "The slab was cut from the bulk crystal, and its lowest 48 atoms are held. Its cell has 96 atoms.", "method": "Plane-wave PAW DFT, with a dipole correction, a 3×3 k-mesh and 0.15 eV of Gaussian smearing, from which the energies are extrapolated to none. r²SCAN+rVV10 (cutoff 450 eV) chose the structures. RPBE (420 eV) and PBEsol (420 eV) relaxed those again wherever they give a value, with no wider search. Each of these has its own lattice constant. In the DFT code each final energy had a search for lower electronic states with collinear spins, which doesn't try every magnetic order. There is no spin–orbit, zero-point or thermal term, and no vibrations were calculated. The free atom is in each method's lowest state, which needn't be the real atom's.", "search": "The learned potentials PET-MAD-S v1.6.0 and PET-OMat-S v1.0.0 (with D3) relaxed 200 random, grown and altered starts, and any that split or came within 4.3 Å of its periodic image was dropped. r²SCAN+rVV10 at 450 eV on a 2×2 k-mesh shifted off Γ began to relax 4 of their low structures, and went on with 2, of which 1 had the full settings. A potential also chose some of the relaxations' steps, but every structure here ends on DFT's own forces (at most 0.06 eV/Å, or 0.08 in the other relaxed methods).", "definitions": "A cluster is heaped if an atom sits on top of others, or stands over 1.2 Å above one and clearly further from the slab, so an upright one counts. Any other is called flat, and can be tilted, puckered or even three-dimensional. Either may be a saddle. One under which a bond of the slab has parted counts apart, as reacted. Reactions, alloying and defects weren't searched for. But for their difference, the energies are of the lower of flat and heaped, and a positive binding is a gain.", "known_errors": "This method missed our own marks against measurements. In r²SCAN+rVV10, dimers' binding on metals had a median error of 47% (0.09 eV; always guessing the measured median gives 34%), too strong in 6 of 14, with the right sign in 10 of 11 changes over 0.1 eV. Lone atoms' binding, nearly all on metals, had a median error of 26% (0.53 eV; always guessing the measured median gives 15%), too strong in 21 of 26, with the right sign in 48 of 62 changes over 0.1 eV. Whether the flat cluster of six is the lower gave the observed wetting in 50 of 59 pairs, and wrongly said 'wets' in 9 and 'does not wet' in 0, while guessing that metals alone are wetted gets 50. No nitride, silica or passivated face was among these. A search of twice the effort from another seed, on 25 random pairs of this sort, ended over 0.1 eV lower for 8 of 129 structures and as much higher for 1 (by at most 1.2 eV, or 11% of that one's binding against free atoms). It found 6 forms that the first hadn't, and missed 3. With a denser mesh (and a metal one layer thicker) or a wider sheet, the binding per atom of 12 clusters of four against free atoms moved by at most 0.09 eV (2%). Heaped less flat moved by at most 0.11 eV (10% of its mean size), but for one case whose new search missed the lowest heap, by 2.0 eV.", "energies_eV": {"binding per atom, against lone adatoms": {"r²SCAN+rVV10": 0.07, "RPBE": 0.14, "PBEsol": 0.2}, "binding of the last atom, against a lone adatom": {"r²SCAN+rVV10": 0.13, "RPBE": 0.28, "PBEsol": 0.39}, "energy per atom over the bulk metal": {"r²SCAN+rVV10": -0.03, "RPBE": 0.0, "PBEsol": -0.02}, "binding per atom, against free atoms": {"r²SCAN+rVV10": 4.91, "RPBE": 4.82, "PBEsol": 5.84}}, "agreement_on_the_sign": {"binding per atom, against lone adatoms": "all 3 methods agree"}, "forms_not_found": {"heaped": "The potentials' search gave no heaped structure, so DFT tried none."}, "structures_in_r²SCAN+rVV10": {"surface_cell_ang": [[10.89, -7.7], [7.26, 10.27]], "flat": {"shape": "a line", "raised_atoms": 0, "distances_between_neighbours_ang": [2.98], "each_atom's_nearest_in_the_slab_ang": ["Mo 2.49, Mo 2.55", "Mo 2.49, Mo 2.55"], "heights_over_the_clean_slab's_highest_atom_but_H_ang": [1.99, 1.99], "largest_move_of_a_slab_atom_but_H_ang": 0.09, "bader_charge_e": 1.39, "atoms'_Hirshfeld_moments_muB": [-0.9, 0.9], "moment_of_the_cell_muB": 0.0, "work_function_eV": 4.03, "binding_within_the_cluster_lifted_off_and_frozen_eV": 1.18, "binding_of_that_frozen_cluster_to_the_slab_eV": 8.64, "distance_to_its_periodic_image_ang": 11.0, "atoms_from_its_middle_ang": ["Ti 0.44 -1.42 0.00", "Ti -0.44 1.42 0.00"], "nearest_slab_atoms_ang": ["Mo 0.46 2.59 -2.01", "Mo -0.46 -2.59 -2.01", "Mo 1.36 0.01 -1.90", "Mo -1.36 -0.01 -1.90", "Mo 2.26 -2.56 -1.92", "Mo -2.26 2.56 -1.92"]}}, "lone_adatom": {"binding_against_the_free_atom_eV": {"r²SCAN+rVV10": 4.84, "RPBE": 4.67, "PBEsol": 5.64}, "in_r²SCAN+rVV10": {"each_atom's_nearest_in_the_slab_ang": ["Mo 2.53, Mo 2.53, Mo 2.90, Mo 2.90"], "heights_over_the_clean_slab's_highest_atom_but_H_ang": [1.97], "largest_move_of_a_slab_atom_but_H_ang": 0.08, "bader_charge_e": 0.76, "atoms'_Hirshfeld_moments_muB": [1.2], "moment_of_the_cell_muB": 1.3, "work_function_eV": 4.29}}, "free_atom's_unpaired_electrons": {"r²SCAN+rVV10": 4.0, "RPBE": 3.7, "PBEsol": 4.0}, "bulk_metal_cohesive_energy_eV": {"r²SCAN+rVV10": 4.87, "RPBE": 4.81, "PBEsol": 5.82}, "clean_slab_in_r²SCAN+rVV10": {"work_function_eV": 4.75}, "run_times": ["search for a cluster's structures on the learned potential PET-MAD-S v1.6.0, 2 runs (97 to 98 atoms): 116 to 293 s each on 8 vCPUs (Intel Xeon).", "search for a cluster's structures on the learned potential PET-OMat-S v1.0.0, 2 runs (97 to 98 atoms): 114 to 301 s each on 8 vCPUs (Intel Xeon).", "r²SCAN+rVV10 points of a first look at a cluster (first steps chosen on PET-MAD-S v1.6.0, corrected to them), in the DFT code, 5 runs (97 to 98 atoms): 241 to 1,706 s each on 16 vCPUs (AMD EPYC, Intel Xeon, Intel Xeon 6975P-C).", "r²SCAN+rVV10 points of a first look at a cluster (first steps chosen on PET-OMat-S v1.0.0, corrected to them), in the DFT code, 3 runs (97 to 98 atoms): 315 to 365 s each on 16 vCPUs (Intel Xeon, Intel Xeon 6975P-C).", "r²SCAN+rVV10 points that relax a cluster (first steps chosen on PET-MAD-S v1.6.0, corrected to them), in the DFT code, 2 runs (97 to 98 atoms): 137 to 316 s each on 16 vCPUs (AMD EPYC).", "r²SCAN+rVV10 points that relax a cluster, with the search for lower states (first steps chosen on PET-MAD-S v1.6.0, corrected to them), in the DFT code (98 atoms): 1,346 s on 32 vCPUs (Intel Xeon).", "RPBE points that relax a cluster, with the search for lower states (first steps chosen on PET-MAD-S v1.6.0, corrected to them), in the DFT code (98 atoms): 1,023 s on 32 vCPUs (AMD EPYC 9755).", "PBEsol points that relax a cluster, with the search for lower states (first steps chosen on PET-MAD-S v1.6.0, corrected to them), in the DFT code (98 atoms): 480 s on 32 vCPUs (Intel Xeon).", "r²SCAN+rVV10 single points of a cluster lifted off its slab, with the search for lower states, in the DFT code (2 atoms): 238 s on 8 vCPUs (AMD EPYC 9755).", "r²SCAN+rVV10 relaxation of a bulk metal in the DFT code, 2 runs (1 to 2 atoms): 9 to 12 s each on 8 vCPUs (AMD EPYC).", "r²SCAN+rVV10 relaxation of a clean slab (96 atoms): 973 s on 16 vCPUs (AMD EPYC).", "test of whether clusters break a slab's bonds, on the learned potential PET-MAD-S v1.6.0 (100 atoms): 78 s on 4 vCPUs (Intel Xeon).", "test of whether clusters break a slab's bonds, on the learned potential PET-OMat-S v1.0.0 (100 atoms): 51 s on 4 vCPUs (Intel Xeon).", "r²SCAN+rVV10 points that relax a cluster, with the search for lower states (first steps chosen on PET-OMat-S v1.0.0, corrected to them), in the DFT code (97 atoms): 618 s on 32 vCPUs (Intel Xeon).", "RPBE relaxation of a bulk metal in the DFT code, 2 runs (1 to 2 atoms): 7 to 9 s each on 8 vCPUs (AMD EPYC).", "RPBE relaxation of a clean slab, 2 runs (96 atoms): 52 to 406 s each on 16 vCPUs (AMD EPYC).", "RPBE points that relax a cluster, with the search for lower states (first steps chosen on PET-OMat-S v1.0.0, corrected to them), in the DFT code (97 atoms): 447 s on 32 vCPUs (AMD EPYC 9755).", "PBEsol relaxation of a bulk metal in the DFT code, 2 runs (1 to 2 atoms): 7 to 9 s each on 8 vCPUs (AMD EPYC).", "PBEsol relaxation of a clean slab, 2 runs (96 atoms): 48 to 577 s each on 16 vCPUs (AMD EPYC).", "PBEsol points that relax a cluster, with the search for lower states (first steps chosen on PET-OMat-S v1.0.0, corrected to them), in the DFT code (97 atoms): 227 s on 32 vCPUs (AMD EPYC).", "r²SCAN+rVV10 single point of a clean slab, with the search for lower states, in the DFT code (96 atoms): 891 s on 16 vCPUs (AMD EPYC).", "r²SCAN+rVV10 states of a free atom in the DFT code (1 atoms): 146 s on 8 vCPUs (AMD EPYC).", "RPBE single point of a clean slab, with the search for lower states, in the DFT code (96 atoms): 519 s on 16 vCPUs (AMD EPYC).", "RPBE states of a free atom in the DFT code (1 atoms): 65 s on 8 vCPUs (AMD EPYC).", "PBEsol single point of a clean slab, with the search for lower states, in the DFT code (96 atoms): 446 s on 16 vCPUs (AMD EPYC).", "PBEsol states of a free atom in the DFT code (1 atoms): 24 s on 8 vCPUs (AMD EPYC)."]}